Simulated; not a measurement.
{"material": "Im-3m Mo(100) on I-42m Zr₃GeO₈(001)", "family": "metals on semiconductors and insulators", "design": {"substrate": "Zr3GeO8", "film": "Mo", "fit": 1}, "method": "One abrupt interface between two stoichiometric slabs in vacuum, at 0 K, with the film strained to the substrate. Each crystal was relaxed beforehand in r²SCAN+rVV10 in VASP. The learned potential PET-MAD ranked its faces and endings, and with D3 chose the arrangement, and but for a ferromagnet set the film's thinning and inner displacements and each slab's far face, which DFT holds as they are. r²SCAN+rVV10 in our DFT code (PAW, 480 eV, dipole correction) relaxed up to 6 Å on each side of the interface, and the same atoms of each slab alone, for up to three pairs of endings. The values are those of the pair with the highest work of separation less what its two cuts cost in the potential. Band edges are those of the unstrained bulk crystals in HSE06, plus any spin–orbit shift from r²SCAN in VASP, lined up by the atoms' potentials in each slab's middle, and followed to the interface along any field there.", "check_against_measurements": {"summary": "The barriers were compared with published measurements on 249 pairs, whatever face was measured and with a pair's two barriers related by its measured gap, and were 0.45 eV off for electrons and 0.53 for holes (root mean square), with the largest misses on wide gaps. Their differences between two substrates under one metal beat predicting none, though for electrons only narrowly without the gaps of over 5 eV, but those between two metals on one substrate didn't: they were 0.44 eV off against 0.38, though 70% of those measured at 0.2 eV or more had the right sign. The works were compared with those of 62 pairs, mostly from liquid drops on ceramics or glass and then raised by 28% (the median by which the solid metals' calculated surface energies exceed their liquids' measured surface tensions), and were 0.76 J/m² too high on average, most of all on nitrides, SiC and diamond, and their differences were worse than predicting none (1.04 against 0.54 J/m²). The dipole is unchecked. Where two metals' barriers were calculated to differ by 0.65 eV or more, the measured difference was typically a third of that, so a ranking of metals is the calculation's, and may not hold in real contacts. The 25 electron barriers that were calculated at 0.6 eV or less, with 1.5 eV or more for holes, were 0.5 eV too low on average. About a fifth of the library was added after this comparison: most of its magnets, ordered alloys and semimetals, every crystal of over 24 atoms, and those with Pr, Nd or a noble gas. Eleven electron barriers with those metals, seven of them Cr's, were then 0.77 eV off, or 0.43 without Cr on BN, which was 2.2 eV too low. Three more were stopped unfinished.", "properties": {"electron barrier": {"bar": "missed, with an error in a change of substrate of 0.63 eV, against a bar of 0.40 and 1.31 for predicting no change", "least_change_taken_as_resolved": "0.65 eV"}, "hole barrier": {"bar": "missed, with an error in a change of substrate of 0.80 eV, against a bar of 0.40 and 1.71 for predicting no change", "least_change_taken_as_resolved": "0.8 eV"}}, "failed": {"a barrier's change between two metals on one substrate": "an error of 0.44 eV, against a bar of 0.40 and 0.38 for predicting no change", "work of separation": "an error in a change of 1.04 J/m², against a bar of 0.45 and 0.54 for predicting no change"}}, "known_limit": "Against measurements of liquid metals on crystals with a gap, this method's works of separation did worse than predicting no change. They are those of ideal, clean faces, and can be many times the measured ones, above all on diamond, SiC and nitrides. Where a line on other endings gives only their values, their warnings weren't printed. Such an ending may have a field, charge in its bands, next to no gap or rearranged atoms, as about half of those in a test of junctions did. Our DFT code often warns that a k-mesh, which is shifted off Γ, lacks the crystal's symmetry. For 107 bulk crystals with that warning, the HSE06 gaps were within 0.1 eV of VASP's. Its effect on the slabs is untested.", "warnings": ["Nothing tests whether the two crystals would react, or whether this interface could be grown. Other faces, endings or oxygen contents can give very different values."], "substrate": {"formula": "Zr3GeO8", "space_group": "I-42m", "lattice_lengths_A": [5.009, 5.009, 10.454], "face": "(001)", "cells_in_the_ending": 1, "outer_planes_before_relaxing": "O₂, Zr₂ at 1.0 Å, O₂ at 1.9 Å, O₂ at 2.6 Å", "hse06_gap_eV": 5.72, "spin_orbit_coupling_included": true, "bare_ionisation_energy_eV": 8.76, "bare_electron_affinity_eV": 3.04}, "film": {"formula": "Mo", "space_group": "Im-3m", "lattice_lengths_A": [3.149, 3.149, 3.149], "face": "(100)", "cells_in_the_ending": 1, "outer_planes_before_relaxing": "Mo, Mo at 1.6 Å", "bare_work_function_eV": 3.88}, "fit": "5 cells of Mo(100) on 2 of Zr₃GeO₈(001), with [012] along [110], in 50.2 Å² and 136 atoms; the film is strained by +0.6% and +0.6% in the plane and −0.3% along its normal", "values": {"electron_barrier_eV": 1.45, "hole_barrier_eV": 4.27, "work_of_separation_J_per_m2": 2.37, "shortest_distance_across_A": 2.04, "interface_dipole_eV": -0.61}, "standard_errors": {}, "definitions": {"electron_barrier_eV": "The substrate's conduction edge less the Fermi level.", "hole_barrier_eV": "The Fermi level less the substrate's valence edge.", "work_of_separation_J_per_m2": "The energy to part the interface into two relaxed slabs, with the film still strained.", "shortest_distance_across_A": "The shortest distance between an atom of the substrate and one of the film.", "interface_dipole_eV": "How far joining raises the film's levels against the substrate's, from where a common vacuum level puts them."}, "search": ["the learned potential PET-MAD, with D3's dispersion, relaxed 32 placings of 2 pairs of endings, and has a work of separation of 2.42 J/m² for this one", "Zr₃GeO₈ ends, before relaxing and in one cell of its face, in O₂, Zr₂ at 1.0 Å, O₂ at 1.9 Å, O₂ at 2.6 Å"], "other_endings": ["in the same DFT with Zr₃GeO₈ ending in O₂, ZrGe at 0.9 Å, O₂ at 1.9 Å, O₂ at 2.6 Å, which ranks 0.26 J/m² behind: electron barrier 1.16 eV, hole barrier 4.55 eV, dipole −0.22 eV and work of separation 2.13 J/m²"], "bonding": "shortest distance across 2.04 Å (Mo–O, the film's atom first); contacts within 1.17 times their covalent radii and 0.7 Å of both atoms' shortest: Mo–O 12.0 per nm² at 2.04–2.11 Å", "structure": {"cell_A": [[5.009, 5.009, 0.0], [-5.009, 5.009, 0.0], [0.0, 0.0, 46.08]], "symbols": "O O Zr Ge O O O O Zr Zr O O O O Zr Ge O O O O Zr Zr O O O O Zr Ge O O O O Zr Zr O O O O Zr Ge O O O O Zr Zr O O O O Zr Ge O O O O Zr Zr O O O O Zr Ge O O O O Zr Zr O O O O Zr Ge O O O O Zr Zr O O O O Zr Ge O O O O Zr Zr O O Mo Mo Mo Mo Mo Mo Mo Mo Mo Mo Mo Mo Mo Mo Mo Mo Mo Mo Mo Mo Mo Mo Mo Mo Mo Mo Mo Mo Mo Mo Mo Mo Mo Mo Mo Mo Mo Mo Mo Mo", "substrate_atoms": 96, "positions_from_the_learned_potential_A": [[3.66, 3.67, 6.7], [1.33, 1.34, 6.71], [5.0, 5.01, 7.64], [2.5, 2.51, 7.41], [-1.43, 6.43, 8.37], [1.42, 3.58, 8.37], [0.96, 0.97, 9.31], [4.04, 4.04, 9.31], [-0.0, 2.51, 10.2], [-2.51, 5.01, 10.2], [-1.53, 6.54, 11.13], [1.53, 3.48, 11.13], [1.07, 1.07, 11.89], [3.94, 3.94, 11.89], [2.5, 2.5, 12.83], [0.0, 0.0, 12.83], [1.07, 3.94, 13.76], [-1.07, 6.08, 13.76], [3.49, 3.49, 14.49], [1.52, 1.52, 14.49], [-2.5, 5.01, 15.44], [0.0, 2.5, 15.44], [0.99, 4.02, 16.39], [-0.99, 5.99, 16.39], [3.57, 3.57, 17.12], [1.44, 1.44, 17.12], [0.0, 0.0, 18.05], [2.5, 2.5, 18.05], [-1.44, 6.44, 18.99], [1.44, 3.57, 18.99], [0.99, 0.99, 19.72], [4.02, 4.02, 19.72], [0.0, 2.5, 20.67], [-2.5, 5.01, 20.67], [-1.48, 6.51, 21.7], [1.49, 3.5, 21.69], [-3.89, 6.06, 22.33], [3.9, 3.95, 22.33], [-2.5, 7.51, 23.3], [0.0, 10.01, 23.19], [0.98, 3.91, 24.32], [-0.97, 6.1, 24.32], [3.43, 3.55, 24.98], [-3.42, 6.45, 24.98], [-2.14, 5.2, 26.0], [-0.16, 2.2, 25.79], [1.19, 3.21, 27.02], [-1.19, 6.79, 27.02], [-1.35, 3.67, 6.7], [1.33, 6.35, 6.71], [-0.01, 5.01, 7.64], [2.5, 7.51, 7.41], [3.58, 6.43, 8.37], [1.42, 8.59, 8.37], [0.96, 5.97, 9.31], [-0.97, 4.04, 9.31], [-0.0, 7.52, 10.2], [2.5, 5.01, 10.2], [-1.53, 1.53, 11.13], [-3.48, 3.48, 11.13], [1.07, 6.08, 11.89], [-1.07, 3.94, 11.89], [-2.5, 2.5, 12.83], [0.0, 5.01, 12.83], [-3.94, 3.94, 13.76], [-1.07, 1.07, 13.76], [-1.52, 3.49, 14.49], [1.52, 6.53, 14.49], [2.5, 5.01, 15.44], [0.0, 7.51, 15.44], [0.99, 9.03, 16.39], [4.02, 5.99, 16.39], [-1.44, 3.57, 17.12], [1.44, 6.44, 17.12], [0.0, 5.01, 18.05], [-2.5, 2.5, 18.05], [3.57, 6.44, 18.99], [1.44, 8.58, 18.99], [0.99, 5.99, 19.72], [-0.99, 4.02, 19.72], [0.0, 7.51, 20.67], [2.5, 5.01, 20.67], [-1.52, 1.53, 21.62], [1.52, 8.48, 21.62], [1.11, 6.06, 22.41], [-1.1, 3.95, 22.41], [2.51, 7.51, 23.28], [0.0, 5.0, 23.29], [0.99, 8.86, 24.11], [-0.98, 1.14, 24.11], [-1.55, 3.49, 25.06], [1.56, 6.52, 25.06], [2.14, 4.8, 25.99], [0.17, 7.81, 25.79], [-3.8, 4.28, 26.71], [3.81, 5.72, 26.72], [-0.49, 8.52, 39.38], [3.51, 5.51, 38.04], [-0.5, 8.52, 36.38], [3.5, 5.51, 34.86], [-0.5, 8.51, 33.25], [3.51, 5.52, 31.77], [-0.52, 8.52, 30.09], [3.54, 5.62, 28.71], [-2.5, 2.51, 39.38], [-3.51, 4.51, 38.04], [-2.5, 2.51, 36.38], [-3.51, 4.51, 34.86], [-2.5, 2.5, 33.26], [-3.51, 4.5, 31.77], [-2.5, 2.5, 30.08], [-3.53, 4.4, 28.71], [-1.49, 5.52, 39.38], [2.51, 2.51, 38.04], [-1.5, 5.51, 36.38], [2.5, 2.51, 34.86], [-1.5, 5.51, 33.26], [-2.5, 7.51, 31.7], [-1.54, 5.47, 30.13], [-2.5, 7.51, 28.55], [1.51, 4.51, 39.38], [0.5, 6.51, 38.04], [1.5, 4.51, 36.38], [0.5, 6.51, 34.86], [1.51, 4.51, 33.26], [0.5, 6.52, 31.72], [1.55, 4.55, 30.13], [0.2, 6.43, 28.6], [0.51, 1.51, 39.38], [-0.5, 3.51, 38.04], [0.5, 1.51, 36.38], [-0.5, 3.51, 34.86], [0.5, 1.5, 33.25], [-0.5, 3.5, 31.72], [0.52, 1.49, 30.09], [-0.2, 3.59, 28.6]], "relaxed_positions_A": [[3.66, 3.67, 6.7], [1.33, 1.34, 6.71], [5.0, 5.01, 7.64], [2.5, 2.51, 7.41], [-1.43, 6.43, 8.37], [1.42, 3.58, 8.37], [0.96, 0.97, 9.31], [4.04, 4.04, 9.31], [-0.0, 2.51, 10.2], [-2.51, 5.01, 10.2], [-1.53, 6.54, 11.13], [1.53, 3.48, 11.13], [1.07, 1.07, 11.89], [3.94, 3.94, 11.89], [2.5, 2.5, 12.83], [0.0, 0.0, 12.83], [1.07, 3.94, 13.76], [-1.07, 6.08, 13.76], [3.49, 3.49, 14.49], [1.52, 1.52, 14.49], [-2.5, 5.01, 15.44], [0.0, 2.5, 15.44], [0.99, 4.02, 16.39], [-0.99, 5.99, 16.39], [3.57, 3.57, 17.12], [1.44, 1.44, 17.12], [0.0, 0.0, 18.05], [2.5, 2.5, 18.05], [-1.44, 6.44, 18.99], [1.44, 3.57, 18.99], [0.99, 0.99, 19.72], [4.02, 4.02, 19.72], [0.0, 2.5, 20.67], [-2.5, 5.01, 20.67], [-1.49, 6.52, 21.67], [1.49, 3.5, 21.67], [-3.89, 6.05, 22.3], [3.89, 3.97, 22.3], [-2.5, 7.51, 23.33], [0.0, 10.02, 23.18], [0.96, 3.89, 24.31], [-0.96, 6.12, 24.31], [3.42, 3.58, 24.96], [-3.42, 6.44, 24.96], [-2.13, 5.22, 26.03], [-0.18, 2.24, 25.76], [1.22, 3.12, 27.01], [-1.21, 6.89, 27.01], [-1.35, 3.67, 6.7], [1.33, 6.35, 6.71], [-0.01, 5.01, 7.64], [2.5, 7.51, 7.41], [3.58, 6.43, 8.37], [1.42, 8.59, 8.37], [0.96, 5.97, 9.31], [-0.97, 4.04, 9.31], [-0.0, 7.52, 10.2], [2.5, 5.01, 10.2], [-1.53, 1.53, 11.13], [-3.48, 3.48, 11.13], [1.07, 6.08, 11.89], [-1.07, 3.94, 11.89], [-2.5, 2.5, 12.83], [0.0, 5.01, 12.83], [-3.94, 3.94, 13.76], [-1.07, 1.07, 13.76], [-1.52, 3.49, 14.49], [1.52, 6.53, 14.49], [2.5, 5.01, 15.44], [0.0, 7.51, 15.44], [0.99, 9.03, 16.39], [4.02, 5.99, 16.39], [-1.44, 3.57, 17.12], [1.44, 6.44, 17.12], [0.0, 5.01, 18.05], [-2.5, 2.5, 18.05], [3.57, 6.44, 18.99], [1.44, 8.58, 18.99], [0.99, 5.99, 19.72], [-0.99, 4.02, 19.72], [0.0, 7.51, 20.67], [2.5, 5.01, 20.67], [-1.53, 1.54, 21.58], [1.53, 8.48, 21.58], [1.1, 6.05, 22.39], [-1.1, 3.96, 22.39], [2.5, 7.51, 23.29], [0.0, 5.01, 23.29], [0.97, 8.84, 24.06], [-0.97, 1.18, 24.06], [-1.59, 3.51, 25.02], [1.59, 6.51, 25.02], [2.13, 4.8, 26.03], [0.18, 7.77, 25.76], [-3.79, 4.24, 26.67], [3.79, 5.77, 26.67], [-0.49, 8.52, 39.34], [3.51, 5.51, 38.01], [-0.5, 8.52, 36.35], [3.51, 5.51, 34.83], [-0.51, 8.51, 33.21], [3.51, 5.51, 31.74], [-0.51, 8.55, 30.06], [3.54, 5.61, 28.69], [-2.49, 2.51, 39.34], [-3.5, 4.51, 38.01], [-2.5, 2.5, 36.35], [-3.5, 4.51, 34.83], [-2.5, 2.5, 33.21], [-3.51, 4.51, 31.74], [-2.5, 2.5, 30.05], [-3.54, 4.4, 28.69], [-1.49, 5.51, 39.34], [2.51, 2.5, 38.01], [-1.5, 5.51, 36.35], [2.51, 2.5, 34.83], [-1.5, 5.49, 33.22], [-2.5, 7.51, 31.72], [-1.57, 5.46, 30.12], [-2.5, 7.51, 28.56], [1.51, 4.51, 39.34], [0.5, 6.51, 38.01], [1.51, 4.51, 36.35], [0.5, 6.51, 34.83], [1.5, 4.52, 33.22], [0.5, 6.53, 31.68], [1.57, 4.56, 30.12], [0.11, 6.36, 28.55], [0.51, 1.51, 39.34], [-0.5, 3.51, 38.01], [0.5, 1.5, 36.35], [-0.5, 3.5, 34.83], [0.51, 1.51, 33.21], [-0.49, 3.49, 31.68], [0.51, 1.46, 30.06], [-0.11, 3.66, 28.55]], "largest_force_eV_per_A": 0.013}, "run_times": ["structure search with the learned potential PET-MAD and D3 (136 atoms): 380 s on 16 vCPUs (AMD EPYC).", "r²SCAN+rVV10 potentials and edges of a bulk crystal in our DFT code (12 atoms): 9 s on 16 vCPUs (Intel Xeon).", "HSE06 band edges of a bulk crystal in our DFT code (12 atoms): 13 s on 16 vCPUs (AMD EPYC).", "r²SCAN+rVV10 relaxation of a slab in our DFT code, 5 runs (40 to 136 atoms): 37 to 630 s each on 16 vCPUs (AMD EPYC, Intel Xeon).", "r²SCAN+rVV10 single point of a slab in our DFT code, 2 runs (136 atoms): 232 to 296 s each on 60 vCPUs (AMD EPYC).", "r²SCAN+rVV10 single point of a slab in our DFT code, 3 runs (40 to 96 atoms): 21 to 146 s each on 16 vCPUs (AMD EPYC)."]}